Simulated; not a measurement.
{"formula": "V2Ag3Sb4", "space_group": "P6_3/mmc", "property": "orbital make-up of the electronic states", "method": {"name": "r²SCAN, with Löwdin's projections of the states", "program": "our DFT code", "known_error": "In our tests on 61 crystals, our DFT code and VASP agreed within 0.05 eV on a centre and 1 point on a share nine times in ten, but another choice of orbitals often changes a share by 10 to 60% of itself, and typically moves a centre by 0.1 eV, or by 0.3 for an early metal's d and 0.7 for a metal's p."}, "notes": ["Our DFT code projects the states on free atoms' orbitals, made orthogonal by Löwdin's method, and our own script averages over energy, so counts and shares are approximate.", "A shell's centre is the mean energy of the middle 80% of its filled states, over all its element's atoms, and its marks are the means around their 10% and 90% points. Its count includes its share of the bonds, so a formally empty shell has one too.", "Energies are from the Fermi level, and states are counted down to −12 eV, or −17 for V 3d, Sb 5s and Sb 5p. A shell may have gaps between its marks, so its centre is a mean and needn't be a level. Weight in a distant band can pull a mark far out, and the centre too.", "Densities of states are of both spins, and are converged to about 5%, except beside narrow peaks and in dips. Those at the Fermi level are averaged over about 0.1 eV, so beside a steep edge they take in its tail.", "The rest of the states lies in shells that aren't named, such as most elements' outer s, or in no orbital, as between the atoms. Most metals' empty p shells aren't projected on, so their neighbours' counts and shares take in part of that weight.", "These states are calculated without spin–orbit coupling, which would split Sb 5p.", "The remaining notes are on the crystal's structure and ground state.", "r²SCAN can give a metal moments that are too large, or that the real one lacks, and can choose the wrong order."], "caution": "The crystal's structure or ground state is in some doubt; see the notes after the results.", "structure": {"cell": {"a": 8.879, "c": 5.604}, "sites": [["V", "2a", 0, 0, 0], ["V", "2c", "1/3", "2/3", 0.25], ["Ag", "6g", 0.5, 0, 0], ["Sb", "2d", "1/3", "2/3", 0.75], ["Sb", "6h", 0.1533, 0.3066, 0.25]], "relaxed_in": "r²SCAN", "starting_structure": "a guess, made by putting other elements into another crystal's structure, and relaxing or resizing it with learned potentials"}, "values": {"filled_shells": {"V 3d": {"electrons_per_atom": 4.0, "centre_eV": -1.52, "lower_mark_eV": -4.3, "upper_mark_eV": -0.4}, "Ag 4d": {"electrons_per_atom": 9.8, "centre_eV": -5.18, "lower_mark_eV": -6.1, "upper_mark_eV": -3.8}, "Sb 5s": {"electrons_per_atom": 1.7, "centre_eV": -9.66, "lower_mark_eV": -10.9, "upper_mark_eV": -5.1}, "Sb 5p": {"electrons_per_atom": 3.6, "centre_eV": -3.16, "lower_mark_eV": -5.9, "upper_mark_eV": -0.8}}, "states_at_the_fermi_level_per_eV_per_atom": 0.37, "mean_states_per_eV_per_atom_in_ranges_from_the_fermi_level": {"−1.5 to 0 eV": 0.65, "−0.3 to 0 eV": 0.4, "0 to 0.3 eV": 0.36, "0 to 1.5 eV": 0.48}, "shares_at_the_fermi_level_percent": {"V 3d": 48, "Sb 5p": 38, "Ag 4d": 6, "Sb 5s": 1, "the rest": 7}, "states_at_the_fermi_level_per_eV_per_atom_of_its_element": {"V 3d": 0.81, "Ag 4d": 0.068, "Sb 5s": 0.012, "Sb 5p": 0.32}}, "ground_state": {"method": "r²SCAN", "program": "our DFT code", "energy_above_hull_meV_per_atom": 71, "magnetic_order": "ferrimagnetic"}, "notes_on_the_results": {"notes": ["Within 1.5 eV of the Fermi level the density of states, per eV and atom and averaged over about 0.1 eV, is highest (0.81) at −1.20 eV. Within 1.5 eV of the Fermi level it is lowest (0.29) at +0.50 eV.", "The remaining notes are on the crystal's structure and ground state.", "In its magnetic order, a distortion shifts atoms by up to 0.02 Å, which is averaged out in the structure that is given."]}, "run_times": {"this_property": ["Our DFT code, r²SCAN single point with density of states (36 atoms, 100 k-points, 486-point k-mesh for the density of states, spin-polarised): 10 min on 16 vCPUs (Intel Xeon)."]}}